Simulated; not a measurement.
{"property": "ideal tensile strength", "host": "NiSi2", "host_structure": "fluorite-type", "load": "tension along [1 0 0]", "series": ["Ideal strengths of fluorite-type NiSi2", "The ideal strength of fluorite-type crystals in tension along [1 0 0]"], "definition": "The crystal is stretched along [1 0 0], which is z, with its atoms and the other five stresses relaxed. The x axis is along [0 1 0]. The ideal strength is the first peak of the true stress against the engineering strain, along a path that keeps the cell's periodicity and the symmetry that the load leaves. It is an upper bound for a crystal with no defects, and real ones usually fail far below it.", "method": "r²SCAN, PBEsol and RPBE each relaxed the crystal and followed its own path, in VASP 6.6.1 (a patched build), in a cell of 3 atoms with 4,096 k-points and Methfessel–Paxton smearing of 0.2 eV. All values are from plane waves to 600 eV and the PAW datasets Ni_sv_GW and Si. Stresses were corrected for the basis's Pulay stress. An optimiser of ours relaxed whatever the load's symmetry leaves free, until what was left should change the stress by about 1% or 0.02 GPa, though a point, even the peak, can be some 6% high where the crystal is about to give way. The highest point was then nudged, within that symmetry, and relaxed again more tightly. A fall of under 2% or 0.12 GPa isn't counted as a peak. The peak is the highest calculated point, so its strain can be off by half a step, and its stress can be about 2% low. The runs had no spin, and at the highest stress a start from parallel moments found no lower state. r²SCAN's path was tested near its highest stress, and further back if it was unstable there. The test took the phonons by finite displacements (Phonopy), at the 8 wavevectors of a supercell of 24 atoms with 243 k-points, and long waves in every direction from the elastic constants under that stress. It misses instabilities at other wavevectors, and any that has healed by that strain. Wavevectors are in the conventional cell's reciprocal vectors. A long wave's stiffness isn't given where a phonon at Γ is imaginary. There is no spin–orbit coupling, zero-point motion or temperature.", "known_errors": "On the cases calculated so far, the main method missed its check against published measurements, most of them taken from abstracts or at second hand: the limit in tension should be at least the strength of the best whiskers, nanowires and sheets, and was 2.4 times that at the median of 31 axes. But it was over 10% below in 5, mostly fcc metals along [1 1 0], whose measurements are themselves doubtful. Over all, the order was right in 84% of the pairs whose measurements differ by over 30%. In a sample of cases, a finer k-mesh with less smearing moved most peaks by under 1%, but several metals' by up to 7%. Where a curve pauses, the mesh can also decide whether that pause counts as the first peak, and so change the value severalfold. Single points in a second code, our DFT code, on the same structures gave most peak stresses within 2%, and all over 1 GPa within 6%. A metal's first slope is less certain than its peak. ", "peak_stress_GPa": {"r2SCAN": 32.4, "PBEsol": 32.3, "RPBE": 26.6}, "agreement": "The methods span 5.8 GPa, or 19% of their mean size.", "strain_at_the_peak_percent": {"r2SCAN": 62.5, "PBEsol": 62.5, "RPBE": 62.5}, "how_the_path_ends": {"r2SCAN, PBEsol and RPBE": "The stress passes through a smooth peak."}, "earlier_instability": "In r²SCAN the path becomes unstable at about 37.7% strain and 26.7 GPa, which is 82% of its highest stress, by a long elastic wave that runs along about (1, 0, 0) in x, y and z and moves the atoms along (0, 0, 1). Beyond that the crystal would leave this path. It may fail there, or turn into a less symmetric form that carries more, which wasn't followed.", "peak_stress_over_modulus_under_this_load_r2SCAN": 0.363, "unstrained_crystal": {"space_group": "Fm-3m (225)", "conventional_cell_to_which_the_indices_refer": {"r2SCAN": {"a_ang": 5.384}, "PBEsol": {"a_ang": 5.393}, "RPBE": {"a_ang": 5.475}}, "modulus_under_this_load_from_the_elastic_constants_r2SCAN_GPa": 89, "the_same_from_a_parabola_through_the_path's_first_three_points_r2SCAN_GPa": 89, "structure_r2SCAN": {"cell_ang": [[2.692, 2.692, 0.0], [0.0, 2.692, 2.692], [2.692, 0.0, 2.692]], "atoms_ang": ["Ni 0.000 0.000 0.000", "Si 1.346 1.346 1.346", "Si 4.038 4.038 4.038"]}}, "path_r2SCAN": {"columns": ["strain_percent", "stress_GPa", "energy_meV_per_atom", "volume_change_percent", "strain_along_x_percent", "strain_along_y_percent", "the_Si–Si_bond_that_stretches_most_ang"], "rows": ["0.0 | 0.0 | 0.0 | 0.0 | 0.0 | 0.0 | 2.692", "1.0 | 0.9 | 0.4 | 0.2 | -0.4 | -0.4 | 2.719", "2.5 | 2.3 | 2.2 | 0.5 | -1.0 | -1.0 | 2.759", "5.0 | 4.55 | 9.0 | 1.0 | -1.9 | -1.9 | 2.826", "7.5 | 7.23 | 20.3 | 1.7 | -2.7 | -2.7 | 2.894", "10.0 | 9.84 | 36.7 | 2.6 | -3.4 | -3.4 | 2.961", "12.5 | 12.0 | 57.2 | 3.5 | -4.1 | -4.1 | 3.028", "15.0 | 14.0 | 81.2 | 4.3 | -4.7 | -4.7 | 3.096", "17.5 | 15.9 | 108.6 | 5.3 | -5.3 | -5.3 | 3.163", "20.0 | 17.8 | 139.1 | 6.3 | -5.9 | -5.9 | 3.23", "22.5 | 19.6 | 172.6 | 7.4 | -6.4 | -6.4 | 3.297", "25.0 | 20.9 | 208.5 | 8.4 | -6.9 | -6.9 | 3.365", "27.5 | 22.1 | 246.3 | 9.4 | -7.4 | -7.4 | 3.432", "30.0 | 23.3 | 285.7 | 10.5 | -7.8 | -7.8 | 3.499", "32.5 | 24.3 | 326.6 | 11.5 | -8.3 | -8.3 | 3.567", "35.0 | 25.5 | 369.0 | 12.7 | -8.7 | -8.7 | 3.634", "37.5 | 26.6 | 413.0 | 13.8 | -9.0 | -9.0 | 3.701", "40.0 | 27.6 | 458.4 | 15.1 | -9.3 | -9.3 | 3.769", "42.5 | 28.5 | 505.1 | 16.4 | -9.6 | -9.6 | 3.836", "45.0 | 29.3 | 552.9 | 17.8 | -9.9 | -9.9 | 3.903", "47.5 | 30.0 | 601.5 | 19.1 | -10.1 | -10.1 | 3.97", "50.0 | 30.7 | 651.2 | 20.7 | -10.3 | -10.3 | 4.038", "52.5 | 31.3 | 701.7 | 22.2 | -10.5 | -10.5 | 4.105", "55.0 | 31.8 | 753.0 | 23.9 | -10.6 | -10.6 | 4.172", "57.5 | 32.1 | 804.7 | 25.4 | -10.8 | -10.8 | 4.24", "60.0 | 32.4 | 856.8 | 27.2 | -10.8 | -10.8 | 4.307", "62.5 | 32.4 | 908.9 | 28.8 | -11.0 | -11.0 | 4.374", "65.0 | 32.4 | 960.9 | 30.5 | -11.1 | -11.1 | 4.442", "67.5 | 32.1 | 1012.6 | 32.2 | -11.2 | -11.2 | 4.509", "70.0 | 31.7 | 1063.6 | 33.8 | -11.3 | -11.3 | 4.576"]}, "tests_of_stability_r2SCAN": {"columns": ["strain_percent", "lowest_phonon", "stiffness_of_the_softest_long_wave_GPa"], "rows": ["35.0 | 1.39 THz at q = (0, 1, 0) | 13.0", "37.5 | 1.04 THz at q = (0, 1, 0) | 1.0", "40.0 | 0.51i THz at q = (0.5, 0.5, -0.5) | -9.2", "42.5 | 1.68i THz at q = (1, 0, 0) | -18.0", "47.5 | 2.96i THz at q = (1, 0, 0) | -42.2", "52.5 | 3.98i THz at q = (0, 1, 0) | –"]}, "path_PBEsol_strain_percent_and_stress_GPa": "0.0 0.0; 1.0 0.75; 2.5 1.98; 5.0 4.41; 7.5 6.87; 10.0 9.32; 12.5 11.6; 15.0 13.8; 17.5 15.8; 20.0 17.8; 22.5 19.6; 25.0 21.0; 27.5 22.2; 30.0 23.3; 32.5 24.5; 35.0 25.6; 37.5 26.7; 40.0 27.6; 42.5 28.3; 45.0 29.1; 47.5 29.8; 50.0 30.5; 52.5 31.2; 55.0 31.7; 57.5 32.0; 60.0 32.2; 62.5 32.3; 65.0 32.1; 67.5 31.8; 70.0 31.3", "path_RPBE_strain_percent_and_stress_GPa": "0.0 0.04; 1.0 0.63; 2.5 1.68; 5.0 3.71; 7.5 5.53; 10.0 7.34; 12.5 9.22; 15.0 10.9; 17.5 12.5; 20.0 14.1; 22.5 15.5; 25.0 16.6; 27.5 17.7; 30.0 18.7; 32.5 19.7; 35.0 20.6; 37.5 21.6; 40.0 22.3; 42.5 23.0; 45.0 23.7; 47.5 24.4; 50.0 25.0; 52.5 25.6; 55.0 26.0; 57.5 26.3; 60.0 26.5; 62.5 26.6; 65.0 26.5; 67.5 26.3; 70.0 25.9", "at_the_highest_stress_r2SCAN": {"space_group": "I4/mmm (139)", "stresses_xx_yy_zz_yz_xz_xy_GPa_tension_positive": [-0.02, -0.02, 32.4, 0.0, 0.0, 0.0], "bonds_in_the_cell_with_their_lengths_unstrained_and_here_ang": ["2 Si–Si: 2.69 to 4.37", "8 Ni–Si: 2.33 to 2.77", "4 Si–Si: 2.69 to 2.40"], "structure": {"cell_ang": [[2.396, 2.396, 0.0], [0.0, 2.396, 4.374], [2.396, 0.0, 4.374]], "atoms_ang": ["Ni 0.000 0.000 0.000", "Si 1.198 1.198 2.187", "Si 3.594 3.594 6.561"]}}, "run_times": ["r²SCAN relaxation of the crystal, in VASP (3 atoms): 333 s on 16 vCPUs (AMD EPYC).", "r²SCAN relaxations along the path, in VASP, 2 runs (3 atoms): 1,260 to 1,344 s each on 16 vCPUs (AMD EPYC, Intel Xeon).", "r²SCAN single point at the peak, and a trial of moments, in VASP (3 atoms): 381 s on 16 vCPUs (AMD EPYC).", "r²SCAN phonons and stiffness of the unstrained crystal, in VASP (24 atoms): 1,979 s on 32 vCPUs (AMD EPYC).", "r²SCAN phonons and stiffness of the strained crystal, in VASP, 6 runs (24 atoms): 2,080 to 4,553 s each on 32 vCPUs (AMD EPYC, Intel Xeon).", "PBEsol relaxation of the crystal, in VASP (3 atoms): 32 s on 16 vCPUs (AMD EPYC).", "PBEsol relaxations along the path, in VASP (3 atoms): 427 s on 16 vCPUs (AMD EPYC).", "RPBE relaxation of the crystal, in VASP (3 atoms): 24 s on 16 vCPUs (AMD EPYC).", "RPBE relaxations along the path, in VASP (3 atoms): 1,004 s on 16 vCPUs (AMD EPYC)."]}